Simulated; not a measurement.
{"formula": "RaTeSe2", "space_group": "Pm", "property": "Bader charges", "method": {"name": "r²SCAN+rVV10, with Bader's analysis of the density", "program": "our DFT code", "known_error": "In our tests on over 100 crystals, our DFT code's and VASP's mean charges of an element differed by 0.01 e in the median, and by about 0.3 e at most, in perchlorates, where our DFT code's match a calculation with all the electrons."}, "notes": ["A Bader charge is not an oxidation state: in a salt it's usually smaller, and in an alloy it also counts how the atoms share the space.", "Our own script averages the atoms' charges, and gives any maximum of the density on a bond between two like atoms of a non-metal or metalloid to those atoms.", "Electrons between the atoms, as in an electride, count as an atom's unless the density has a maximum there.", "The values leave out spin–orbit coupling.", "The remaining notes are on the crystal's structure and ground state.", "Nearly all the compounds of Ra from which the hull is built are copies of like elements' compounds, so a missing competing phase is likelier than usual."], "values": {"mean_charges_e": {"Ra": 1.52, "Te": 0.22, "Se": -0.87}, "mean_basin_volumes_Å3": {"Ra": 31.6, "Te": 34.0, "Se": 33.0}}, "structure": {"cell": {"a": 4.418, "b": 5.438, "c": 5.483, "beta": 90.42}, "sites": [["Ra", "1a", 0, 0, 0], ["Te", "1b", 0.3605, 0.5, 0.5406], ["Se", "1a", 0.5032, 0, 0.4994], ["Se", "1b", 0.5091, 0.5, 1.0043]], "relaxed_in": "r²SCAN+rVV10", "starting_structure": "a guess, made by putting other elements into another crystal's structure, with its cell estimated from like compounds, by learned potentials and a fit to DFT's volumes"}, "ground_state": {"method": "r²SCAN+rVV10", "program": "our DFT code", "energy_above_hull_meV_per_atom": 1, "magnetic_order": "none"}, "run_times": {"this_property": ["Our DFT code, r²SCAN+rVV10 single point with Bader charges (4 atoms, 1,536 k-points): 47 s on 16 vCPUs (Intel Xeon)."]}}